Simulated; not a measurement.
{"formula": "MgAl4S7", "space_group": "Pmn2_1", "property": "elastic stiffness", "method": {"name": "r²SCAN, from the stresses under strains of about 1% with the atoms relaxed, at 0 K", "program": "dft", "known_error": "In our tests of r²SCAN on semiconductors and insulators without moments, the bulk modulus was typically 6% from the measured one (167 crystals), and the shear modulus 4%, mostly too high (57)."}, "notes": ["The constants are the independent ones, in Voigt's notation, with x along a and y in the plane of a and b.", "The first three moduli are a polycrystal's, as Hill's means of Reuss's and Voigt's bounds, and they give the sound speeds and the Debye temperature. The hydrostatic bulk modulus is a single crystal's, in the limit of zero pressure. The minimum conductivity is Cahill's estimate of what vibrations alone would carry in the same solid fully disordered, at high temperature, and isn't the crystal's.", "An elastically stable crystal can still have unstable vibrations.", "The remaining notes are on the crystal's structure and ground state.", "The gap in r²SCAN is typically 20 to 30% too narrow, by our tests."], "structure": {"cell": {"a": 15.02, "b": 6.208, "c": 6.127}, "sites": [["Mg", "2a", 0, 0.0545, 0], ["Al", "4b", 0.1195, 0.6416, 0.1253], ["Al", "4b", 0.2465, 0.8507, 0.637], ["S", "2a", 0, 0.7845, 0.2869], ["S", "4b", 0.1146, 0.7602, 0.7809], ["S", "4b", 0.1187, 0.2899, 0.2061], ["S", "4b", 0.2436, 0.8026, 0.2633]], "relaxed_in": "r²SCAN", "starting_structure": "a guess, made by putting other elements into another crystal's structure, and relaxing or resizing it with learned potentials"}, "values": {"bulk_modulus_GPa": 27.1, "shear_modulus_GPa": 19.8, "young_modulus_GPa": 47.7, "poisson_ratio": 0.21, "elastically_stable": true, "elastic_constants_GPa": {"C11": 71.8, "C12": 12.5, "C13": 12.1, "C22": 63.9, "C23": 0.7, "C33": 60.5, "C44": 10.5, "C55": 19.0, "C66": 19.3}, "density_g_per_cm3": 2.07, "hydrostatic_bulk_modulus_GPa": 26.8, "bulk_modulus_bounds_GPa": [26.8, 27.4], "shear_modulus_bounds_GPa": [18.4, 21.2], "universal_anisotropy_index": 0.76, "bulk_over_shear_modulus": 1.37, "young_moduli_along_x_y_z_GPa": [67.0, 61.7, 58.4], "linear_compressibilities_along_x_y_z_per_TPa": [9.09, 13.7, 14.6], "longitudinal_sound_speed_km_per_s": 5.08, "transverse_sound_speed_km_per_s": 3.09, "mean_sound_speed_km_per_s": 3.41, "debye_temperature_K": 353, "minimum_lattice_thermal_conductivity_W_per_m_K": 0.76}, "ground_state": {"method": "r²SCAN", "program": "dft", "energy_above_hull_meV_per_atom": 83, "magnetic_order": "none"}, "run_times": {"this_property": ["r²SCAN relaxation in a fixed cell for the elastic constants, 7 runs (24 atoms, 32 k-points): from 12 s (3 steps) to 44 s (6 steps) on 16 vCPUs (AMD EPYC), summing to 3.4 min."]}}